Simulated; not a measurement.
{"series": "Adsorption of the dimethylaminosilanes on bare monoclinic HfO₂(-111), beyond DFT", "what_changes": "the number of amino groups", "about": "These values are gathered from the members' own records, and the series may have further members that aren't given here. A pair of members is compared in the methods that have both. The methods disagree on it if two put it in opposite orders, each by more than any stated margin, and it's otherwise too close to tell if one is within that margin. Signs are counted likewise. A percentage is null where the mean size is within the margin. Agreement between methods doesn't show that they're right.", "quantities": [{"quantity": "adsorption energy, in eV", "methods_and_checks": ["Plane-wave PAW DFT, with one adsorbate in a periodic slab's cell. A learned potential proposed the poses, r²SCAN+rVV10 relaxed the best, and the other functionals took its lowest structure, which they relaxed again on metals and left as it was elsewhere, so another form may be lower in them. Each value is for the lowest structure found in which the adsorbate stays whole, counted from the clean slab and the free adsorbate, and is negative for binding. A member that reacted in every start, or in effect in its lowest structure, is missing. Reactions weren't searched for and no barrier was calculated, so a member with no remark on a lower product may be only metastable too. Members can also differ in their cell, as each one's coverage shows, and unlike surfaces in their slab's thickness and in how fully they're ended. The methods beyond DFT are single points on r²SCAN+rVV10's structures. The RPA takes the whole slab and PBEsol's orbitals, and rSE adds renormalised single excitations. A CCSD(T)-corrected value is RPA+rSE's on the slab, or failing that r²SCAN+rVV10's, plus CCSD(T)'s difference from it on a capped cluster."], "members": [{"member": "SiH4", "note": "0.8 per nm²; Si bonded to the surface's O at 1.73 Å; the search also met a lower product of a reaction, at -0.92 eV in r²SCAN+rVV10; in r²SCAN+rVV10 its class is unchecked against measurements; in RPA+rSE its class is unchecked against measurements", "RPA+rSE": -0.72, "RPA": -0.53, "r²SCAN+rVV10": -0.8, "rev-vdW-DF2": -0.51, "RPBE-D3": -0.36, "HSE06-D3": -0.94, "ωB97M-V": -0.79}, {"member": "SiH3(NMe2)", "note": "0.8 per nm²; N bonded to the surface's Hf at 2.37 Å; in r²SCAN+rVV10 its class is unchecked against measurements; in RPA+rSE its class is unchecked against measurements", "RPA+rSE": -1.84, "RPA": -1.57, "r²SCAN+rVV10": -1.87, "rev-vdW-DF2": -1.45, "RPBE-D3": -1.27, "HSE06-D3": -2.05, "ωB97M-V": -1.9}], "agreement": {"margin": 0.05, "all methods": {"on_each_member's_sign": {"agree": 2, "disagree": 0}, "on_each_pair's_order": {"agree": 1, "disagree": 0}}, "RPA against RPA+rSE": {"on_each_member's_sign": {"agree": 2, "disagree": 0}, "on_each_pair's_order": {"agree": 1, "disagree": 0}, "mean_difference": 0.23, "mean_absolute_difference_as_percent_of_the_mean_size": 18.0, "mean_absolute_difference_in_changes_between_members_as_percent_of_their_mean_size": 7.1}, "r²SCAN+rVV10 against RPA+rSE": {"on_each_member's_sign": {"agree": 2, "disagree": 0}, "on_each_pair's_order": {"agree": 1, "disagree": 0}, "mean_difference": -0.055, "mean_absolute_difference_as_percent_of_the_mean_size": 4.3, "mean_absolute_difference_in_changes_between_members_as_percent_of_their_mean_size": 4.5}, "rev-vdW-DF2 against RPA+rSE": {"on_each_member's_sign": {"agree": 2, "disagree": 0}, "on_each_pair's_order": {"agree": 1, "disagree": 0}, "mean_difference": 0.3, "mean_absolute_difference_as_percent_of_the_mean_size": 23.4, "mean_absolute_difference_in_changes_between_members_as_percent_of_their_mean_size": 16.1}, "RPBE-D3 against RPA+rSE": {"on_each_member's_sign": {"agree": 2, "disagree": 0}, "on_each_pair's_order": {"agree": 1, "disagree": 0}, "mean_difference": 0.465, "mean_absolute_difference_as_percent_of_the_mean_size": 36.3, "mean_absolute_difference_in_changes_between_members_as_percent_of_their_mean_size": 18.8}, "HSE06-D3 against RPA+rSE": {"on_each_member's_sign": {"agree": 2, "disagree": 0}, "on_each_pair's_order": {"agree": 1, "disagree": 0}, "mean_difference": -0.215, "mean_absolute_difference_as_percent_of_the_mean_size": 16.8, "mean_absolute_difference_in_changes_between_members_as_percent_of_their_mean_size": 0.9}, "ωB97M-V against RPA+rSE": {"on_each_member's_sign": {"agree": 2, "disagree": 0}, "on_each_pair's_order": {"agree": 1, "disagree": 0}, "mean_difference": -0.065, "mean_absolute_difference_as_percent_of_the_mean_size": 5.1, "mean_absolute_difference_in_changes_between_members_as_percent_of_their_mean_size": 0.9}}}]}